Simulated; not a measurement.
{"material": "R-3m YOF(0001) on P4₁2₁2 TeO₂(110)", "family": "junctions of semiconductors and insulators", "design": {"substrate": "TeO2", "film": "YOF", "fit": 1}, "method": "One abrupt interface between two stoichiometric slabs in vacuum, at 0 K, with the film strained to the substrate. Indices are on the axes of each space group's standard setting. Each crystal was relaxed beforehand in r²SCAN+rVV10 in VASP. The learned potential PET-MAD ranked its faces and endings, and with D3 chose the arrangement, and but for magnetic metals and some other magnets set the film's thinning and inner displacements and each slab's far face, which DFT holds as they are. r²SCAN+rVV10 in our DFT code (PAW, 480 eV, dipole correction) relaxed up to 6 Å on each side of the interface, and the same atoms of each slab alone, for up to three pairs of endings. The values are those of the pair with the highest work of separation less the cost of its two cuts, which is the potential's less what the bare slabs gain in DFT. Band edges are those of the unstrained bulk crystals in HSE06, plus any spin–orbit shift from r²SCAN in VASP, lined up by the atoms' potentials in each slab's middle, and followed to the interface along any field there.", "check_against_measurements": {"summary": "The valence offsets were compared with published measurements on 103 pairs, whatever face was measured, and the conduction offsets on 40, many of them derived from measured gaps. They were 0.91 and 0.93 eV off (root mean square). Half of the valence offsets were within 0.38 eV, but 19 missed by over 1 eV, and the worst by 3.9 eV. Sorted afterwards, those with a face that is said to be made neutral by a partly filled plane, or with a warning of a field, did no better than predicting no change, and those with a gap of over 6 eV were about 1.2 eV off. The work and the dipole are unchecked. About a fifth of the library was added after this comparison: most of its magnets, ordered alloys and semimetals, every crystal of over 24 atoms, and those with Pr, Nd or a noble gas.", "properties": {"valence offset": {"bar": "missed, with a mean error in a change of 0.92 eV, against a bar of 0.35 and 1.76 for predicting no change", "least_change_taken_as_resolved": "0.95 eV"}, "conduction offset": {"bar": "missed, with a mean error in a change of 0.70 eV, against a bar of 0.35 and 1.42 for predicting no change", "least_change_taken_as_resolved": "0.95 eV"}}}, "known_limit": "Our DFT code often warns that a k-mesh, which is shifted off Γ, lacks the crystal's symmetry. For 107 bulk crystals with that warning, the HSE06 gaps were within 0.1 eV of VASP's. Its effect on the slabs is untested.", "warnings": ["Nothing tests how far the two crystals would react in time, or whether this interface could be grown. Other faces, endings or oxygen contents can give very different values."], "caution": "Some of these results are doubtful; see the notes after them.", "substrate": {"formula": "TeO2", "space_group": "P4_12_12", "lattice_lengths_A": [4.776, 4.776, 7.6], "face": "(110)", "cells_in_the_ending": 1, "outer_planes_before_relaxing": "Te₂, O₂ at 0.4 Å, O₂ at 1.3 Å, O₂ at 2.0 Å (the cut goes through a plane of Te₄, and leaves it partly filled, with Te₂)", "on_the_relaxed_bare_face": "each element's outermost atom lies at a depth of 0.0 Å for O and 0.4 Å for Te", "hse06_gap_eV": 4.13, "r2scan_rvv10_gap_without_spin_orbit_coupling_eV": 3.46, "spin_orbit_coupling_included": true, "bare_ionisation_energy_eV": 6.07, "bare_electron_affinity_eV": 1.94}, "film": {"formula": "YOF", "space_group": "R-3m", "lattice_lengths_A": [3.786, 3.786, 18.832], "face": "(0001)", "cells_in_the_ending": 1, "outer_planes_before_relaxing": "F, Y at 1.0 Å, O at 1.6 Å", "on_the_relaxed_bare_face": "each element's outermost atom lies at a depth of 0.0 Å for F, 1.0 Å for Y and 1.6 Å for O", "note": "The lattice lengths are the unstrained crystal's, and the bare levels the strained film's.", "hse06_gap_eV": 6.66, "r2scan_rvv10_gap_without_spin_orbit_coupling_eV": 5.47, "spin_orbit_coupling_included": true, "bare_ionisation_energy_eV": 7.47, "bare_electron_affinity_eV": 0.81}, "fit": "4 cells of YOF(0001) on 1 of TeO₂(110), with [10-10] along [1-10], in 51.3 Å² and 144 atoms; the film is strained by +3.0% and +0.4% in the plane and −1.4% along its normal", "values": {"valence_offset_eV": -0.61, "conduction_offset_eV": 1.92, "work_of_separation_J_per_m2": 0.43, "shortest_distance_across_A": 2.29, "interface_dipole_eV": 0.79, "alignment": "straddling (type I), with the lower conduction edge in TeO₂ and the higher valence edge in TeO₂"}, "standard_errors": {}, "definitions": {"valence_offset_eV": "The film's valence edge less the substrate's.", "conduction_offset_eV": "The film's conduction edge less the substrate's.", "work_of_separation_J_per_m2": "The energy to part the interface into two relaxed slabs, with the film still strained.", "shortest_distance_across_A": "The shortest distance between an atom of the substrate and one of the film.", "interface_dipole_eV": "How far joining raises the film's levels against the substrate's, from where a common vacuum level puts them."}, "search": ["the learned potential PET-MAD, with D3's dispersion, relaxed 32 placings of 2 pairs of endings, and has a work of separation of 0.47 J/m² for this one", "TeO₂ ends, before relaxing and in one cell of its face, in Te₂, O₂ at 0.4 Å, O₂ at 1.3 Å, O₂ at 2.0 Å (the cut goes through a plane of Te₄, and leaves it partly filled, with Te₂)", "YOF ends, before relaxing and in one cell of its face, in F, Y at 1.0 Å, O at 1.6 Å"], "other_endings": ["in the same DFT with TeO₂ ending in O, Te₂ at 0.5 Å, O at 0.8 Å, O₂ at 1.7 Å (the cut goes through a plane of TeO₂, and leaves it partly filled, with O), which ranks 0.04 J/m² behind: valence offset −0.64 eV, conduction offset +1.90 eV, dipole +0.32 eV and work of separation 0.47 J/m², with a bare ionisation energy of 6.51 eV for TeO₂ and Y–O nearest across (its joined cell's furthest atom, of O, moved 0.46 Å)"], "bonding": "shortest distance across 2.29 Å (Y–O, the film's atom first); contacts within 1.17 times their covalent radii and 0.7 Å of both atoms' shortest: Y–O 1.9 per nm² at 2.29 Å", "structure": {"cell_A": [[6.754, 0.0, 0.0], [0.0, 7.6, 0.0], [0.0, 0.0, 53.76]], "symbols": "Te Te O O O O O O O O Te Te Te Te O O O O O O O O Te Te Te Te O O O O O O O O Te Te Te Te O O O O O O O O Te Te Te Te O O O O O O O O Te Te Te Te O O O O O O O O Te Te F Y O O Y F F Y O O Y F F Y O O Y F F Y O O Y F F Y O O Y F F Y O O Y F F Y O O Y F F Y O O Y F F Y O O Y F F Y O O Y F F Y O O Y F F Y O O Y F", "substrate_atoms": 72, "positions_from_the_learned_potential_A": [[3.28, 1.98, 7.36], [0.07, 0.45, 7.35], [2.22, 0.45, 7.62], [4.8, 1.0, 6.89], [0.13, 1.95, 8.46], [6.41, 6.65, 8.49], [2.91, 5.32, 9.23], [3.73, 2.4, 9.17], [1.33, 3.46, 10.32], [5.44, 4.39, 9.98], [3.36, 4.0, 10.39], [0.11, 2.04, 10.59], [6.61, 5.78, 10.49], [3.36, 7.57, 10.68], [5.36, 7.1, 11.04], [1.27, 0.55, 10.76], [3.7, 1.39, 11.91], [2.87, 6.18, 11.89], [6.36, 5.15, 12.53], [0.43, 2.32, 12.67], [4.71, 3.31, 13.53], [2.04, 4.29, 13.53], [0.0, 3.8, 13.78], [3.53, 1.9, 13.94], [3.22, 5.7, 13.94], [0.0, 0.0, 14.09], [2.04, 7.11, 14.35], [4.71, 0.49, 14.35], [0.41, 1.41, 15.27], [6.35, 6.19, 15.27], [2.97, 5.21, 15.98], [3.78, 2.39, 15.98], [1.34, 3.31, 16.91], [5.42, 4.29, 16.91], [3.38, 3.8, 17.16], [0.15, 1.9, 17.32], [6.6, 5.7, 17.32], [3.38, 0.0, 17.47], [5.42, 7.11, 17.72], [1.34, 0.49, 17.72], [3.78, 1.41, 18.65], [2.97, 6.19, 18.65], [6.35, 5.21, 19.36], [0.41, 2.39, 19.36], [4.71, 3.31, 20.29], [2.04, 4.29, 20.29], [0.0, 3.8, 20.54], [3.53, 1.9, 20.69], [3.22, 5.7, 20.69], [0.0, 0.0, 20.85], [2.04, 7.11, 21.1], [4.71, 0.49, 21.1], [0.38, 1.39, 22.09], [6.35, 6.15, 21.99], [2.94, 5.16, 22.73], [3.79, 2.35, 22.72], [1.38, 3.27, 23.74], [5.43, 4.25, 23.5], [3.41, 3.76, 23.95], [0.19, 1.84, 24.14], [6.59, 5.66, 24.02], [3.47, 0.14, 24.21], [5.48, 7.13, 24.42], [1.36, 0.42, 24.5], [3.81, 1.55, 25.32], [3.09, 6.32, 25.53], [6.13, 5.03, 26.0], [0.57, 2.36, 26.25], [3.6, 6.76, 28.27], [1.82, 4.76, 27.35], [0.1, 3.85, 27.25], [2.14, 6.72, 27.2], [0.46, 4.85, 46.87], [1.55, 2.95, 45.84], [6.07, 2.95, 45.3], [1.53, 2.95, 43.61], [2.67, 1.06, 43.07], [0.4, 4.86, 42.04], [2.65, 4.85, 40.68], [0.4, 4.86, 39.66], [1.53, 2.96, 39.12], [0.39, 4.85, 37.4], [1.53, 2.96, 36.87], [6.03, 2.96, 35.85], [1.51, 2.95, 34.45], [2.61, 1.03, 33.42], [0.39, 4.87, 32.93], [2.59, 4.89, 31.14], [0.35, 4.86, 30.73], [1.37, 2.92, 29.53], [0.46, 1.05, 46.87], [1.55, 6.75, 45.84], [6.07, 6.75, 45.3], [1.53, 6.75, 43.61], [2.67, 4.86, 43.07], [0.4, 1.06, 42.04], [2.65, 1.05, 40.68], [0.4, 1.06, 39.66], [1.53, 6.76, 39.12], [0.39, 1.05, 37.4], [1.53, 6.76, 36.87], [6.03, 6.76, 35.85], [1.51, 6.76, 34.47], [2.63, 4.88, 33.43], [0.39, 1.05, 32.91], [2.58, 1.01, 31.13], [0.33, 1.06, 30.69], [1.03, 6.72, 29.35], [3.83, 6.75, 46.87], [4.92, 4.85, 45.84], [2.69, 4.85, 45.3], [4.91, 4.85, 43.61], [6.05, 2.96, 43.07], [3.78, 6.76, 42.04], [6.03, 6.75, 40.68], [3.78, 6.76, 39.66], [4.91, 4.86, 39.12], [3.77, 6.75, 37.4], [4.91, 4.86, 36.87], [2.66, 4.86, 35.85], [4.88, 4.84, 34.45], [6.01, 2.95, 33.48], [3.76, 6.76, 32.91], [5.98, 6.76, 31.25], [3.84, 6.76, 30.57], [4.95, 4.76, 29.68], [3.83, 2.95, 46.87], [4.92, 1.05, 45.84], [2.69, 1.05, 45.3], [4.91, 1.05, 43.61], [6.05, 6.76, 43.07], [3.78, 2.96, 42.04], [6.03, 2.95, 40.68], [3.78, 2.96, 39.66], [4.91, 1.06, 39.12], [3.77, 2.95, 37.4], [4.91, 1.06, 36.87], [2.66, 1.06, 35.85], [4.88, 1.07, 34.46], [5.98, 6.76, 33.47], [3.73, 2.95, 32.86], [6.01, 2.96, 31.28], [3.76, 2.95, 30.67], [4.95, 1.18, 29.68]], "relaxed_positions_A": [[3.28, 1.98, 7.36], [0.07, 0.45, 7.35], [2.22, 0.45, 7.62], [4.8, 1.0, 6.89], [0.13, 1.95, 8.46], [6.41, 6.65, 8.49], [2.91, 5.32, 9.23], [3.73, 2.4, 9.17], [1.33, 3.46, 10.32], [5.44, 4.39, 9.98], [3.36, 4.0, 10.39], [0.11, 2.04, 10.59], [6.61, 5.78, 10.49], [3.36, 7.57, 10.68], [5.36, 7.1, 11.04], [1.27, 0.55, 10.76], [3.7, 1.39, 11.91], [2.87, 6.18, 11.89], [6.36, 5.15, 12.53], [0.43, 2.32, 12.67], [4.71, 3.31, 13.53], [2.04, 4.29, 13.53], [0.0, 3.8, 13.78], [3.53, 1.9, 13.94], [3.22, 5.7, 13.94], [0.0, 0.0, 14.09], [2.04, 7.11, 14.35], [4.71, 0.49, 14.35], [0.41, 1.41, 15.27], [6.35, 6.19, 15.27], [2.97, 5.21, 15.98], [3.78, 2.39, 15.98], [1.34, 3.31, 16.91], [5.42, 4.29, 16.91], [3.38, 3.8, 17.16], [0.15, 1.9, 17.32], [6.6, 5.7, 17.32], [3.38, 0.0, 17.47], [5.42, 7.11, 17.72], [1.34, 0.49, 17.72], [3.78, 1.41, 18.65], [2.97, 6.19, 18.65], [6.35, 5.21, 19.36], [0.41, 2.39, 19.36], [4.71, 3.31, 20.29], [2.04, 4.29, 20.29], [0.0, 3.8, 20.54], [3.53, 1.9, 20.69], [3.22, 5.7, 20.69], [0.0, 0.0, 20.85], [2.04, 7.11, 21.1], [4.71, 0.49, 21.1], [0.38, 1.38, 22.09], [6.35, 6.15, 21.99], [2.96, 5.17, 22.74], [3.8, 2.37, 22.72], [1.38, 3.26, 23.69], [5.44, 4.26, 23.56], [3.4, 3.77, 23.94], [0.19, 1.85, 24.12], [6.59, 5.69, 24.01], [3.47, 0.15, 24.21], [5.46, 7.15, 24.39], [1.35, 0.44, 24.52], [3.82, 1.54, 25.34], [3.1, 6.35, 25.55], [6.14, 5.12, 26.02], [0.57, 2.44, 26.23], [3.58, 6.76, 28.29], [1.81, 4.8, 27.36], [0.08, 3.9, 27.25], [2.14, 6.74, 27.19], [0.46, 4.85, 46.86], [1.55, 2.95, 45.84], [6.07, 2.95, 45.29], [1.54, 2.95, 43.61], [2.68, 1.05, 43.06], [0.41, 4.85, 42.03], [2.65, 4.85, 40.67], [0.4, 4.85, 39.65], [1.54, 2.95, 39.11], [0.4, 4.85, 37.39], [1.54, 2.95, 36.86], [6.04, 2.95, 35.84], [1.51, 2.95, 34.47], [2.62, 1.03, 33.42], [0.39, 4.86, 32.94], [2.59, 4.89, 31.15], [0.35, 4.85, 30.74], [1.37, 2.92, 29.57], [0.46, 1.05, 46.86], [1.55, 6.75, 45.84], [6.07, 6.75, 45.29], [1.54, 6.75, 43.61], [2.68, 4.85, 43.06], [0.41, 1.05, 42.03], [2.65, 1.05, 40.67], [0.4, 1.05, 39.65], [1.54, 6.75, 39.11], [0.4, 1.05, 37.39], [1.54, 6.75, 36.86], [6.04, 6.75, 35.84], [1.51, 6.76, 34.48], [2.63, 4.87, 33.43], [0.39, 1.04, 32.92], [2.59, 1.0, 31.15], [0.33, 1.06, 30.7], [1.02, 6.73, 29.39], [3.84, 6.75, 46.86], [4.93, 4.85, 45.84], [2.7, 4.85, 45.29], [4.92, 4.85, 43.61], [6.06, 2.95, 43.06], [3.79, 6.75, 42.03], [6.03, 6.75, 40.67], [3.78, 6.75, 39.65], [4.92, 4.85, 39.11], [3.78, 6.75, 37.39], [4.91, 4.85, 36.86], [2.66, 4.85, 35.84], [4.88, 4.83, 34.47], [6.01, 2.95, 33.48], [3.76, 6.75, 32.92], [5.97, 6.75, 31.26], [3.84, 6.75, 30.57], [4.95, 4.75, 29.7], [3.84, 2.95, 46.86], [4.93, 1.05, 45.84], [2.7, 1.05, 45.29], [4.92, 1.05, 43.61], [6.06, 6.75, 43.06], [3.79, 2.95, 42.03], [6.03, 2.95, 40.67], [3.78, 2.95, 39.65], [4.92, 1.05, 39.11], [3.78, 2.95, 37.39], [4.91, 1.05, 36.86], [2.66, 1.05, 35.84], [4.88, 1.07, 34.47], [5.98, 6.76, 33.48], [3.74, 2.95, 32.87], [6.01, 2.96, 31.29], [3.76, 2.95, 30.68], [4.95, 1.17, 29.71]], "largest_force_eV_per_A": 0.149}, "notes_on_the_results": {"warnings": ["TeO₂'s bare levels, and so the dipole, are those of its partly filled plane, and may be far from a real surface's. So may the line-up, where the crystals hardly bond.", "The joined cell has rearranged, moving an atom of O in TeO₂ by 3.8 Å, and another search could end elsewhere."]}, "run_times": ["structure search with the learned potential PET-MAD and D3 (144 atoms): 593 s on 16 vCPUs (AMD EPYC).", "r²SCAN+rVV10 potentials and edges of a bulk crystal in our DFT code, 2 runs (6 to 12 atoms): 5 to 11 s each on 16 vCPUs (AMD EPYC).", "HSE06 band edges of a bulk crystal in our DFT code, 2 runs (6 to 12 atoms): 9 to 10 s each on 16 vCPUs (AMD EPYC).", "r²SCAN+rVV10 relaxation of a slab in our DFT code, 5 runs (72 to 144 atoms): 97 to 1,247 s each on 16 vCPUs (AMD EPYC, Intel Xeon).", "r²SCAN+rVV10 single point of a slab in our DFT code, 5 runs (72 to 144 atoms): 36 to 370 s each on 16 vCPUs (AMD EPYC, Intel Xeon)."]}